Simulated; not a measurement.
{"formula": "FrAt2", "space_group": "C2/m", "property": "band gap", "method": {"name": "HSE06, without phonons or spin–orbit coupling, but for the values that name the coupling", "program": "dft", "known_error": "We have no test against measurement on compounds of Po or At, and in our tests on 56 of Tl, Pb or Bi, HSE06 without spin–orbit coupling missed the measured gap by 0.5 eV on average, and was usually too wide."}, "notes": ["HSE06's band edges were sought on its k-mesh, at points where the ground state's bands lie at or near their edges, and where its own levels pointed to a narrower gap. So a place that symmetry doesn't fix is usually taken from those bands, and is only rough.", "The change that spin–orbit coupling makes to the gap is from HSE06 made self-consistent with it.", "In our tests on 16 gaps under 4 eV, HSE06 with the coupling was 0.2 eV narrower than measured on average, and it can be 1 eV narrower in an ionic crystal.", "Coordinates of k are in the reciprocal axes of the conventional cell.", "The remaining notes are on the crystal's structure and ground state.", "Nearly all the compounds of At and Fr from which the hull is built are copies of like elements' compounds, so a missing competing phase is likelier than usual.", "Spin–orbit coupling, left out unless a result names it, is strong in At. In our r²SCAN tests it raised four astatides' formation energies by 0.2 eV per At atom, lowered KAtF₄'s by as much, and narrowed the astatides' gaps by up to 0.9 eV.", "The ground state's two gaps alone don't show whether spin–orbit coupling has inverted the bands."], "values": {"band_gap_eV": 1.36, "gap_type": "indirect", "valence_top_at": "near k = (0, 0.67, 0.5)", "conduction_bottom_at": "near k = (0.17, 0.04, 0.32)", "least_direct_gap_eV": 1.43, "least_direct_gap_at": "near k = (0.23, 0.01, 0.26)", "band_gap_with_spin_orbit_eV": 1.14, "gap_type_with_spin_orbit": "direct, or nearly so", "least_direct_gap_with_spin_orbit_eV": 1.14}, "structure": {"cell": {"a": 10.141, "b": 7.327, "c": 9.897, "beta": 91.73}, "sites": [["Fr", "4i", 0.2352, 0, 0.2619], ["At", "4i", 0.1421, 0, 0.6497], ["At", "4i", 0.3883, 0, 0.889]], "relaxed_in": "r²SCAN+rVV10", "starting_structure": "a guess, made by putting other elements into another crystal's structure, with its cell estimated from like compounds, by learned potentials and a fit to DFT's volumes"}, "ground_state": {"method": "r²SCAN+rVV10", "program": "dft", "energy_above_hull_meV_per_atom": 52, "band_gap_eV": 1.1, "band_gap_with_spin_orbit_eV": 0.92, "magnetic_order": "none"}, "notes_on_the_results": {"notes": ["The remaining notes are on the crystal's structure and ground state.", "Another structure of this formula, one built by analogy with a form of CsBr₂, in space group C2/m too but with its atoms arranged differently, lies 16 meV per atom below the crystal."]}, "run_times": {"this_property": ["HSE06 single point with band energies, 2 runs (6 atoms, bands at 5 k-points): 22 s (30 k-points) and 58 s (48 k-points) on 32 vCPUs (Intel Xeon).", "HSE06 single point with band energies (6 atoms, 16 k-points, bands at 5 k-points): 34 s on 16 vCPUs (Intel Xeon).", "HSE06+SOC single point with band energies (6 atoms, 30 k-points, bands at 4 k-points): 77 min on 16 vCPUs (Intel Xeon).", "Together these used 22 vCPU-hours."]}}